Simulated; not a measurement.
{"formula": "CuF3", "space_group": "P6_322", "property": "band gap", "method": {"name": "HSE06, without phonons or spin–orbit coupling", "program": "dft", "known_error": "In our tests on 44 magnetic insulators of 3d metals, HSE06 missed the measured gap, mostly an edge of absorption, by 0.7 eV on average, and was usually too wide."}, "notes": ["HSE06's band edges were sought on its k-mesh, at points where the ground state's bands lie at or near their edges, and where its own levels pointed to a narrower gap. So a place that symmetry doesn't fix is usually taken from those bands, and is only rough.", "Excitations within a partly filled d shell can absorb light far below this gap.", "Coordinates of k are in the reciprocal axes of the conventional cell.", "The remaining notes are on the crystal's structure and ground state.", "r²SCAN can choose the wrong magnetic order, or give one to a crystal that really has none."], "caution": "The crystal's structure or ground state is in some doubt; see the notes after the results.", "structure": {"cell": {"a": 4.673, "c": 4.417}, "sites": [["Cu", "2c", "1/3", "2/3", 0.25], ["F", "6g", 0.6551, 0, 0]], "relaxed_in": "r²SCAN", "starting_structure": "a guess, made by putting other elements into another crystal's structure, and relaxing or resizing it with learned potentials"}, "values": {"band_gap_eV": 3.56, "gap_type": "indirect", "valence_top_at": "near k = (0, 0, 0.4)", "conduction_bottom_at": "near k = (0.33, 0.33, 0.37)", "least_direct_gap_eV": 3.69, "least_direct_gap_at": "near k = (0.33, 0.33, 0.24)"}, "ground_state": {"method": "r²SCAN", "program": "dft", "energy_above_hull_meV_per_atom": 21, "band_gap_eV": 1.62, "magnetic_order": "antiferromagnetic"}, "notes_on_the_results": {"notes": ["The remaining notes are on the crystal's structure and ground state.", "The crystal lies 21 meV per atom above another structure of this formula, one from our own calculations in space group R-3c."]}, "run_times": {"this_property": ["HSE06 single point with band energies (8 atoms, 5×5×5 k-mesh, bands at 10 k-points, spin-polarised): 33 s on 16 vCPUs (AMD EPYC)."]}}